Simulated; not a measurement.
{"material": "Fm-3m K₂Te(111) on C2/c LuNbO₄(110)", "family": "junctions of semiconductors and insulators", "design": {"substrate": "LuNbO4", "film": "K2Te", "fit": 1}, "method": "One abrupt interface between two stoichiometric slabs in vacuum, at 0 K, with the film strained to the substrate. Indices are on the axes of each space group's standard setting. Each crystal was relaxed beforehand in r²SCAN+rVV10 in VASP. The learned potential PET-MAD ranked its faces and endings, and with D3 chose the arrangement, and but for magnetic metals and some other magnets set the film's thinning and inner displacements and each slab's far face, which DFT holds as they are. r²SCAN+rVV10 in our DFT code (PAW, 480 eV, dipole correction) relaxed up to 6 Å on each side of the interface, and the same atoms of each slab alone, for up to three pairs of endings. The values are those of the pair with the highest work of separation less the cost of its two cuts, which is the potential's less what the bare slabs gain in DFT. Band edges are those of the unstrained bulk crystals in HSE06, plus any spin–orbit shift from r²SCAN in VASP, lined up by the atoms' potentials in each slab's middle, and followed to the interface along any field there.", "check_against_measurements": {"summary": "The valence offsets were compared with published measurements on 103 pairs, whatever face was measured, and the conduction offsets on 40, many of them derived from measured gaps. They were 0.91 and 0.93 eV off (root mean square). Half of the valence offsets were within 0.38 eV, but 19 missed by over 1 eV, and the worst by 3.9 eV. Sorted afterwards, those with a face that is said to be made neutral by a partly filled plane, or with a warning of a field, did no better than predicting no change, and those with a gap of over 6 eV were about 1.2 eV off. The work and the dipole are unchecked. About a fifth of the library was added after this comparison: most of its magnets, ordered alloys and semimetals, every crystal of over 24 atoms, and those with Pr, Nd or a noble gas.", "properties": {"valence offset": {"bar": "missed, with a mean error in a change of 0.92 eV, against a bar of 0.35 and 1.76 for predicting no change", "least_change_taken_as_resolved": "0.95 eV"}, "conduction offset": {"bar": "missed, with a mean error in a change of 0.70 eV, against a bar of 0.35 and 1.42 for predicting no change", "least_change_taken_as_resolved": "0.95 eV"}}}, "known_limit": "Where our DFT code holds a lanthanide's 4f shell in the core, it uses pslibrary's PAW files with an added f projector. That projector was set by agreement with VASP, so a repeat in VASP isn't wholly independent. Our DFT code often warns that a k-mesh, which is shifted off Γ, lacks the crystal's symmetry. For 107 bulk crystals with that warning, the HSE06 gaps were within 0.1 eV of VASP's. Its effect on the slabs is untested.", "warnings": ["The 4f electrons of Lu are held in the core, as for a trivalent atom, by pslibrary's PAW files with an added f projector that was set by agreement with VASP.", "Nothing tests how far the two crystals would react in time, or whether this interface could be grown. Other faces, endings or oxygen contents can give very different values."], "caution": "Some of these results are doubtful; see the notes after them.", "substrate": {"formula": "LuNbO4", "space_group": "C2/c", "lattice_lengths_A": [6.954, 10.71, 5.019], "face": "(110)", "cells_in_the_ending": 1, "outer_planes_before_relaxing": "LuO, O₂ at 0.6 Å, Nb at 1.3 Å, O at 1.6 Å", "on_the_relaxed_bare_face": "each element's outermost atom lies at a depth of 0.0 Å for O, 0.5 Å for Lu and 1.3 Å for Nb", "hse06_gap_eV": 5.2, "r2scan_rvv10_gap_without_spin_orbit_coupling_eV": 4.1, "spin_orbit_coupling_included": true, "bare_ionisation_energy_eV": 6.51, "bare_electron_affinity_eV": 1.31}, "film": {"formula": "K2Te", "space_group": "Fm-3m", "lattice_lengths_A": [8.131, 8.131, 8.131], "face": "(111)", "cells_in_the_ending": 1, "outer_planes_before_relaxing": "K, Te at 1.2 Å, K at 2.3 Å", "on_the_relaxed_bare_face": "each element's outermost atom lies at a depth of 0.0 Å for K and 1.0 Å for Te", "note": "The lattice lengths are the unstrained crystal's, and the bare levels the strained film's.", "hse06_gap_eV": 2.78, "r2scan_rvv10_gap_without_spin_orbit_coupling_eV": 2.53, "spin_orbit_coupling_included": true, "bare_ionisation_energy_eV": 4.01, "bare_electron_affinity_eV": 1.23}, "fit": "4 cells of K₂Te(111) on 4 of LuNbO₄(110), with [1-21] along [001], in 119.3 Å² and 240 atoms; the film is strained by +4.1% and +0.1% in the plane and −1.5% along its normal", "values": {"valence_offset_eV": 1.41, "conduction_offset_eV": -1.01, "work_of_separation_J_per_m2": 0.72, "shortest_distance_across_A": 2.46, "interface_dipole_eV": -1.09, "alignment": "straddling (type I), with the lower conduction edge in K₂Te and the higher valence edge in K₂Te"}, "standard_errors": {}, "definitions": {"valence_offset_eV": "The film's valence edge less the substrate's.", "conduction_offset_eV": "The film's conduction edge less the substrate's.", "work_of_separation_J_per_m2": "The energy to part the interface into two relaxed slabs, with the film still strained.", "shortest_distance_across_A": "The shortest distance between an atom of the substrate and one of the film.", "interface_dipole_eV": "How far joining raises the film's levels against the substrate's, from where a common vacuum level puts them."}, "search": ["the learned potential PET-MAD, with D3's dispersion, relaxed 32 placings, and has a work of separation of 0.78 J/m² for this one", "LuNbO₄ ends, before relaxing and in one cell of its face, in LuO, O₂ at 0.6 Å, Nb at 1.3 Å, O at 1.6 Å", "K₂Te ends, before relaxing and in one cell of its face, in K, Te at 1.2 Å, K at 2.3 Å"], "other_endings": [], "bonding": "shortest distance across 2.46 Å (K–O, the film's atom first); contacts within 1.17 times their covalent radii and 0.7 Å of both atoms' shortest: K–O 8.4 per nm² at 2.46–2.74 Å, Te–Lu 3.4 per nm² at 3.06–3.18 Å", "structure": {"cell_A": [[-10.038, 0.0, 0.0], [-0.346, -11.884, 0.0], [0.0, 0.0, 50.4]], "symbols": "O Lu O O Nb O O Nb O O Lu O O Lu O O Nb O O Nb O O Lu O O Lu O O Nb O O Nb O O Lu O O Lu O O Nb O O Nb O O Lu O O Lu O O Nb O O Nb O O Lu O O Lu O O Nb O O Nb O O Lu O O Lu O O Nb O O Nb O O Lu O O Lu O O Nb O O Nb O O Lu O O Lu O O Nb O O Nb O O Lu O O Lu O O Nb O O Nb O O Lu O O Lu O O Nb O O Nb O O Lu O O Lu O O Nb O O Nb O O Lu O O Lu O O Nb O O Nb O O Lu O O Lu O O Nb O O Nb O O Lu O O Lu O O Nb O O Nb O O Lu O O Lu O O Nb O O Nb O O Lu O K Te K K Te K K Te K K Te K K Te K K Te K K Te K K Te K K Te K K Te K K Te K K Te K K Te K K Te K K Te K K Te K", "substrate_atoms": 192, "positions_from_the_learned_potential_A": [[-3.84, -6.03, 7.52], [-7.58, -1.72, 8.06], [-6.72, -3.75, 8.14], [-4.14, -3.23, 8.46], [-7.93, -5.08, 8.79], [-8.92, -0.46, 9.14], [-6.52, -1.67, 9.81], [-5.32, -3.13, 9.95], [-4.04, -4.95, 10.38], [-6.51, -4.34, 10.83], [-7.92, -0.46, 11.23], [-4.17, -2.4, 11.21], [-6.82, -2.04, 12.42], [-8.07, -3.95, 12.41], [-9.45, -0.11, 12.84], [-4.61, -5.44, 13.14], [-5.58, -1.42, 13.64], [-4.37, -2.8, 13.95], [-6.97, -3.87, 14.36], [-5.75, -5.24, 14.66], [-6.73, -1.23, 15.17], [-9.24, -0.61, 15.46], [-8.26, -2.72, 15.88], [-4.54, -4.62, 15.93], [-7.14, -4.28, 17.02], [-5.75, -0.24, 17.07], [-4.78, -2.34, 17.48], [-7.29, -1.73, 17.78], [-5.93, -3.65, 18.28], [-4.72, -5.03, 18.59], [-9.65, -0.16, 19.0], [-8.44, -1.53, 19.31], [-7.07, -3.46, 19.81], [-4.57, -2.84, 20.12], [-3.6, -4.94, 20.53], [-7.22, -0.91, 20.55], [-4.83, -0.57, 21.72], [-6.12, -2.48, 21.73], [-5.13, -4.55, 22.17], [-7.63, -3.98, 22.5], [-6.33, -5.82, 22.98], [-7.55, -1.33, 23.18], [-5.15, -2.47, 23.8], [-3.81, -3.79, 24.03], [-7.49, -5.71, 24.47], [-4.94, -5.13, 24.81], [-6.46, -1.22, 25.04], [-7.8, -3.02, 25.34], [-8.86, -6.03, 7.52], [-2.56, -1.72, 8.06], [-1.7, -3.75, 8.14], [-9.16, -3.23, 8.46], [-2.91, -5.08, 8.79], [-3.9, -0.46, 9.14], [-1.5, -1.67, 9.81], [-0.3, -3.13, 9.95], [-9.06, -4.95, 10.38], [-1.49, -4.34, 10.83], [-2.9, -0.46, 11.23], [-9.19, -2.4, 11.21], [-1.8, -2.04, 12.42], [-3.05, -3.95, 12.41], [-4.43, -0.11, 12.84], [-9.63, -5.44, 13.14], [-0.56, -1.42, 13.64], [-9.39, -2.8, 13.95], [-1.95, -3.87, 14.36], [-0.74, -5.24, 14.66], [-1.71, -1.23, 15.17], [-4.22, -0.61, 15.46], [-3.25, -2.72, 15.88], [-9.56, -4.62, 15.93], [-2.12, -4.28, 17.02], [-0.74, -0.24, 17.07], [-9.8, -2.34, 17.48], [-2.27, -1.73, 17.78], [-0.91, -3.65, 18.28], [-9.74, -5.03, 18.59], [-4.63, -0.16, 19.0], [-3.42, -1.53, 19.31], [-2.06, -3.46, 19.81], [-9.58, -2.84, 20.12], [-8.62, -4.95, 20.52], [-2.2, -0.91, 20.55], [-9.85, -0.57, 21.73], [-1.09, -2.47, 21.74], [-10.15, -4.55, 22.17], [-2.62, -3.94, 22.5], [-1.31, -5.82, 22.98], [-2.47, -1.26, 23.19], [-0.12, -2.52, 23.87], [-8.79, -3.83, 24.05], [-2.48, -5.65, 24.47], [-9.91, -5.19, 24.81], [-1.37, -1.16, 25.04], [-2.85, -2.89, 25.31], [-1.16, -0.09, 7.52], [-5.24, -7.67, 8.06], [-4.38, -9.7, 8.14], [-1.8, -9.17, 8.46], [-5.59, -11.02, 8.79], [-6.58, -6.4, 9.14], [-4.18, -7.61, 9.81], [-2.98, -9.08, 9.95], [-1.7, -10.89, 10.38], [-4.17, -10.28, 10.83], [-5.59, -6.4, 11.23], [-1.84, -8.34, 11.21], [-4.48, -7.98, 12.42], [-5.73, -9.89, 12.41], [-7.12, -6.05, 12.84], [-2.27, -11.38, 13.14], [-3.25, -7.36, 13.64], [-2.03, -8.74, 13.95], [-4.63, -9.81, 14.36], [-3.42, -11.18, 14.66], [-4.39, -7.17, 15.17], [-6.9, -6.56, 15.46], [-5.93, -8.66, 15.88], [-2.21, -10.56, 15.93], [-4.8, -10.22, 17.02], [-3.42, -6.18, 17.07], [-2.44, -8.28, 17.48], [-4.95, -7.67, 17.78], [-3.59, -9.6, 18.28], [-2.38, -10.97, 18.59], [-7.31, -6.1, 19.0], [-6.1, -7.47, 19.31], [-4.74, -9.4, 19.81], [-2.23, -8.78, 20.12], [-1.27, -10.89, 20.53], [-4.89, -6.85, 20.55], [-2.49, -6.5, 21.72], [-3.77, -8.42, 21.73], [-2.79, -10.49, 22.17], [-5.29, -9.91, 22.54], [-4.02, -11.74, 22.98], [-5.15, -7.25, 23.2], [-2.77, -8.4, 23.8], [-1.44, -9.76, 24.03], [-5.2, -11.65, 24.48], [-2.62, -11.02, 24.84], [-4.03, -7.14, 25.02], [-5.42, -8.93, 25.42], [-6.18, -0.09, 7.52], [-10.26, -7.67, 8.06], [-9.4, -9.7, 8.14], [-6.82, -9.17, 8.46], [-0.57, -11.02, 8.79], [-1.56, -6.4, 9.14], [-9.2, -7.61, 9.81], [-8.0, -9.08, 9.95], [-6.72, -10.89, 10.38], [-9.19, -10.28, 10.83], [-0.57, -6.4, 11.23], [-6.86, -8.34, 11.21], [-9.5, -7.98, 12.42], [-0.71, -9.89, 12.41], [-2.1, -6.05, 12.84], [-7.29, -11.38, 13.14], [-8.26, -7.36, 13.64], [-7.05, -8.74, 13.95], [-9.65, -9.81, 14.36], [-8.44, -11.18, 14.66], [-9.41, -7.17, 15.17], [-1.88, -6.56, 15.46], [-0.91, -8.66, 15.88], [-7.23, -10.56, 15.93], [-9.82, -10.22, 17.02], [-8.44, -6.18, 17.07], [-7.46, -8.28, 17.48], [-9.97, -7.67, 17.78], [-8.61, -9.6, 18.28], [-7.4, -10.97, 18.59], [-2.29, -6.1, 19.0], [-1.08, -7.47, 19.31], [-9.76, -9.4, 19.81], [-7.25, -8.78, 20.11], [-6.29, -10.89, 20.53], [-9.9, -6.85, 20.55], [-7.5, -6.52, 21.71], [-8.78, -8.43, 21.71], [-7.82, -10.5, 22.13], [-10.31, -9.89, 22.48], [-9.02, -11.73, 22.98], [-10.16, -7.26, 23.17], [-7.75, -8.43, 23.8], [-6.44, -9.76, 24.11], [-10.24, -11.59, 24.43], [-7.64, -11.07, 24.76], [-9.04, -7.23, 25.01], [-0.51, -8.87, 25.34], [-10.0, -11.64, 42.88], [-3.32, -11.65, 41.83], [-1.58, -8.69, 40.66], [-3.3, -11.63, 38.31], [-1.55, -8.67, 37.18], [-10.02, -11.65, 36.05], [-1.54, -8.66, 33.69], [-10.0, -11.64, 32.55], [-3.33, -11.65, 31.43], [-8.99, -11.29, 28.91], [-1.3, -1.09, 28.14], [-1.3, -9.32, 27.68], [-9.83, -5.7, 42.88], [-3.15, -5.71, 41.83], [-1.41, -2.75, 40.66], [-3.13, -5.69, 38.31], [-1.38, -2.73, 37.18], [-9.84, -5.71, 36.05], [-1.37, -2.72, 33.69], [-9.83, -5.7, 32.55], [-3.15, -5.71, 31.43], [-0.22, -5.36, 29.34], [-3.38, -6.59, 28.09], [-1.39, -4.4, 26.6], [-4.9, -8.67, 42.88], [-8.25, -8.68, 41.83], [-6.51, -5.72, 40.66], [-8.23, -8.66, 38.31], [-6.49, -5.7, 37.18], [-4.91, -8.68, 36.05], [-6.48, -5.69, 33.69], [-4.9, -8.67, 32.55], [-8.26, -8.68, 31.43], [-5.54, -8.84, 29.09], [-8.41, -7.64, 28.02], [-6.53, -4.76, 26.85], [-4.72, -2.73, 42.88], [-8.08, -2.73, 41.83], [-6.68, -11.66, 40.66], [-8.06, -2.72, 38.31], [-6.66, -11.64, 37.18], [-4.74, -2.74, 36.05], [-6.65, -11.63, 33.69], [-4.73, -2.73, 32.55], [-8.09, -2.74, 31.43], [-3.82, -3.05, 29.14], [-6.18, -1.21, 28.08], [-4.29, -10.96, 26.76]], "relaxed_positions_A": [[-3.84, -6.03, 7.52], [-7.58, -1.72, 8.06], [-6.72, -3.75, 8.14], [-4.14, -3.23, 8.46], [-7.93, -5.08, 8.79], [-8.92, -0.46, 9.14], [-6.52, -1.67, 9.81], [-5.32, -3.13, 9.95], [-4.04, -4.95, 10.38], [-6.51, -4.34, 10.83], [-7.92, -0.46, 11.23], [-4.17, -2.4, 11.21], [-6.82, -2.04, 12.42], [-8.07, -3.95, 12.41], [-9.45, -0.11, 12.84], [-4.61, -5.44, 13.14], [-5.58, -1.42, 13.64], [-4.37, -2.8, 13.95], [-6.97, -3.87, 14.36], [-5.75, -5.24, 14.66], [-6.73, -1.23, 15.17], [-9.24, -0.61, 15.46], [-8.26, -2.72, 15.88], [-4.54, -4.62, 15.93], [-7.14, -4.28, 17.02], [-5.75, -0.24, 17.07], [-4.78, -2.34, 17.48], [-7.29, -1.73, 17.78], [-5.93, -3.65, 18.28], [-4.72, -5.03, 18.59], [-9.65, -0.16, 19.0], [-8.44, -1.53, 19.31], [-7.07, -3.46, 19.81], [-4.57, -2.85, 20.11], [-3.6, -4.94, 20.52], [-7.21, -0.91, 20.54], [-4.83, -0.58, 21.69], [-6.12, -2.48, 21.7], [-5.13, -4.55, 22.11], [-7.63, -3.98, 22.45], [-6.32, -5.83, 22.93], [-7.55, -1.35, 23.15], [-5.16, -2.48, 23.76], [-3.8, -3.79, 23.98], [-7.48, -5.71, 24.43], [-4.93, -5.15, 24.74], [-6.46, -1.22, 24.97], [-7.8, -3.01, 25.3], [-8.86, -6.03, 7.52], [-2.56, -1.72, 8.06], [-1.7, -3.75, 8.14], [-9.16, -3.23, 8.46], [-2.91, -5.08, 8.79], [-3.9, -0.46, 9.14], [-1.5, -1.67, 9.81], [-0.3, -3.13, 9.95], [-9.06, -4.95, 10.38], [-1.49, -4.34, 10.83], [-2.9, -0.46, 11.23], [-9.19, -2.4, 11.21], [-1.8, -2.04, 12.42], [-3.05, -3.95, 12.41], [-4.43, -0.11, 12.84], [-9.63, -5.44, 13.14], [-0.56, -1.42, 13.64], [-9.39, -2.8, 13.95], [-1.95, -3.87, 14.36], [-0.74, -5.24, 14.66], [-1.71, -1.23, 15.17], [-4.22, -0.61, 15.46], [-3.25, -2.72, 15.88], [-9.56, -4.62, 15.93], [-2.12, -4.28, 17.02], [-0.74, -0.24, 17.07], [-9.8, -2.34, 17.48], [-2.27, -1.73, 17.78], [-0.91, -3.65, 18.28], [-9.74, -5.03, 18.59], [-4.63, -0.16, 19.0], [-3.42, -1.53, 19.31], [-2.06, -3.46, 19.81], [-9.58, -2.85, 20.11], [-8.62, -4.95, 20.52], [-2.2, -0.91, 20.54], [-9.85, -0.59, 21.69], [-1.09, -2.48, 21.71], [-10.15, -4.55, 22.11], [-2.62, -3.94, 22.44], [-1.29, -5.83, 22.93], [-2.46, -1.28, 23.14], [-0.12, -2.53, 23.84], [-8.78, -3.83, 24.0], [-2.47, -5.65, 24.41], [-9.9, -5.21, 24.74], [-1.36, -1.16, 24.97], [-2.85, -2.89, 25.25], [-1.16, -0.09, 7.52], [-5.24, -7.67, 8.06], [-4.38, -9.7, 8.14], [-1.8, -9.17, 8.46], [-5.59, -11.02, 8.79], [-6.58, -6.4, 9.14], [-4.18, -7.61, 9.81], [-2.98, -9.08, 9.95], [-1.7, -10.89, 10.38], [-4.17, -10.28, 10.83], [-5.59, -6.4, 11.23], [-1.84, -8.34, 11.21], [-4.48, -7.98, 12.42], [-5.73, -9.89, 12.41], [-7.12, -6.05, 12.84], [-2.27, -11.38, 13.14], [-3.25, -7.36, 13.64], [-2.03, -8.74, 13.95], [-4.63, -9.81, 14.36], [-3.42, -11.18, 14.66], [-4.39, -7.17, 15.17], [-6.9, -6.56, 15.46], [-5.93, -8.66, 15.88], [-2.21, -10.56, 15.93], [-4.8, -10.22, 17.02], [-3.42, -6.18, 17.07], [-2.44, -8.28, 17.48], [-4.95, -7.67, 17.78], [-3.59, -9.6, 18.28], [-2.38, -10.97, 18.59], [-7.31, -6.1, 19.0], [-6.1, -7.47, 19.31], [-4.74, -9.4, 19.81], [-2.23, -8.79, 20.11], [-1.26, -10.9, 20.52], [-4.88, -6.85, 20.55], [-2.49, -6.52, 21.69], [-3.77, -8.42, 21.71], [-2.79, -10.49, 22.13], [-5.29, -9.91, 22.49], [-4.01, -11.75, 22.94], [-5.14, -7.27, 23.16], [-2.76, -8.4, 23.76], [-1.42, -9.76, 23.98], [-5.19, -11.66, 24.44], [-2.62, -11.04, 24.78], [-4.02, -7.14, 24.95], [-5.4, -8.94, 25.37], [-6.18, -0.09, 7.52], [-10.26, -7.67, 8.06], [-9.4, -9.7, 8.14], [-6.82, -9.17, 8.46], [-0.57, -11.02, 8.79], [-1.56, -6.4, 9.14], [-9.2, -7.61, 9.81], [-8.0, -9.08, 9.95], [-6.72, -10.89, 10.38], [-9.19, -10.28, 10.83], [-0.57, -6.4, 11.23], [-6.86, -8.34, 11.21], [-9.5, -7.98, 12.42], [-0.71, -9.89, 12.41], [-2.1, -6.05, 12.84], [-7.29, -11.38, 13.14], [-8.26, -7.36, 13.64], [-7.05, -8.74, 13.95], [-9.65, -9.81, 14.36], [-8.44, -11.18, 14.66], [-9.41, -7.17, 15.17], [-1.88, -6.56, 15.46], [-0.91, -8.66, 15.88], [-7.23, -10.56, 15.93], [-9.82, -10.22, 17.02], [-8.44, -6.18, 17.07], [-7.46, -8.28, 17.48], [-9.97, -7.67, 17.78], [-8.61, -9.6, 18.28], [-7.4, -10.97, 18.59], [-2.29, -6.1, 19.0], [-1.08, -7.47, 19.31], [-9.76, -9.4, 19.81], [-7.24, -8.79, 20.1], [-6.29, -10.89, 20.51], [-9.89, -6.85, 20.54], [-7.51, -6.53, 21.68], [-8.78, -8.43, 21.69], [-7.82, -10.49, 22.08], [-10.31, -9.89, 22.43], [-9.0, -11.74, 22.93], [-10.15, -7.28, 23.13], [-7.75, -8.43, 23.76], [-6.42, -9.76, 24.06], [-10.24, -11.6, 24.37], [-7.63, -11.09, 24.7], [-9.03, -7.22, 24.95], [-0.49, -8.87, 25.28], [-9.89, -11.62, 42.82], [-3.2, -11.63, 41.78], [-1.46, -8.67, 40.6], [-3.19, -11.61, 38.26], [-1.44, -8.65, 37.13], [-9.9, -11.63, 36.0], [-1.43, -8.64, 33.63], [-9.89, -11.62, 32.5], [-3.21, -11.63, 31.37], [-8.99, -11.29, 28.9], [-1.27, -1.12, 28.07], [-1.27, -9.28, 27.63], [-9.71, -5.68, 42.82], [-3.03, -5.68, 41.78], [-1.29, -2.73, 40.6], [-3.01, -5.67, 38.26], [-1.26, -2.71, 37.13], [-9.73, -5.69, 36.0], [-1.25, -2.7, 33.63], [-9.72, -5.68, 32.5], [-3.04, -5.69, 31.37], [-0.09, -5.17, 29.26], [-3.35, -6.58, 28.02], [-1.38, -4.41, 26.51], [-4.78, -8.65, 42.82], [-8.14, -8.66, 41.78], [-6.4, -5.7, 40.6], [-8.12, -8.64, 38.26], [-6.37, -5.68, 37.13], [-4.8, -8.66, 36.0], [-6.36, -5.67, 33.63], [-4.78, -8.65, 32.5], [-8.14, -8.66, 31.37], [-5.51, -8.83, 28.98], [-8.39, -7.6, 27.96], [-6.5, -4.74, 26.8], [-4.61, -2.71, 42.82], [-7.96, -2.71, 41.78], [-6.57, -11.64, 40.6], [-7.95, -2.7, 38.26], [-6.54, -11.62, 37.13], [-4.62, -2.72, 36.0], [-6.53, -11.61, 33.63], [-4.61, -2.71, 32.5], [-7.97, -2.72, 31.37], [-3.81, -3.07, 29.06], [-6.19, -1.23, 28.02], [-4.27, -10.98, 26.72]], "largest_force_eV_per_A": 0.035}, "notes_on_the_results": {"warnings": ["The joined cell has rearranged, moving an atom of K in K₂Te by 2.4 Å, and another search could end elsewhere."]}, "run_times": ["structure search with the learned potential PET-MAD and D3 (240 atoms): 603 s on 16 vCPUs (Intel Xeon).", "r²SCAN+rVV10 potentials and edges of a bulk crystal in our DFT code (12 atoms): 8 s on 16 vCPUs (AMD EPYC).", "HSE06 band edges of a bulk crystal in our DFT code (12 atoms): 42 s on 16 vCPUs (AMD EPYC).", "r²SCAN+rVV10 potentials and edges of a bulk crystal in our DFT code (3 atoms): 7 s on 16 vCPUs (AMD EPYC).", "HSE06 band edges of a bulk crystal in our DFT code (3 atoms): 6 s on 16 vCPUs (AMD EPYC).", "r²SCAN+rVV10 relaxation of a slab in our DFT code, 2 runs (192 to 240 atoms): 1,180 to 3,062 s each on 16 vCPUs (AMD EPYC).", "r²SCAN+rVV10 single point of a slab in our DFT code, 2 runs (192 to 240 atoms): 838 to 2,407 s each on 16 vCPUs (Intel Xeon).", "r²SCAN+rVV10 relaxation of a slab in our DFT code (48 atoms): 56 s on 16 vCPUs (Intel Xeon).", "r²SCAN+rVV10 single point of a slab in our DFT code (48 atoms): 64 s on 16 vCPUs (Intel Xeon)."]}